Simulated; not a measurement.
{"reaction": "WF6 + SiH3 → WF5 + SiH3F", "what": "Abstraction in the gas: SiH3 takes F from W.", "about": "One reaction of two uncharged molecules in the gas. The first is a precursor for atomic layer or chemical vapour deposition, a fragment of one or the product of its earlier exchanges, and the other a co-reactant, etchant, by-product or radical that it may meet. Such reactions run where doses overlap, and are only analogues of those on a surface. The reaction was listed by rule, so the same pair may react faster in another way, and its molecules may never have been made. Each is taken as a monomer, though some, such as BH3 and many of Al's, dimerise. Formulas show which atoms are joined, and no multiple bonds.", "method": {"program": "PySCF 2.15.1, in Gaussian basis sets with density fitting. Elements beyond Kr have scalar-relativistic core potentials, and lighter ones no relativity.", "search": "The learned potential OrbMol-v2 searched each molecule's shapes, conformers and spins. It sought the path from random guesses with the bonds half made, and by drawing the free molecules together, and followed each saddle down on both sides. Isomers of one complex are taken to interconvert freely.", "structures": "The lowest few forms of each molecule and the lowest path's saddles were relaxed in ωB97X-D3(BJ), in def2-TZVP with def2-SVP on C and H. So were that path's intermediates, and the reactants' complex and the deepest one where the potential binds them by over 34 kJ/mol, in one whole spin. That functional also gave the harmonic vibrations (by finite differences), the dipoles, the Mayer bond orders and the Hirshfeld charges, whose free atoms are spherical, spin-restricted Hartree–Fock ones.", "energies": "Single points on those structures in def2-TZVPD, with no counterpoise correction. ωB97M-V is the main method, and each molecule has the spin that is lowest in it. Open shells are unrestricted, and so is a singlet saddle, pair's complex or molecule with a partly filled d shell, where ωB97X-D3(BJ) finds that lower. Those states were tested for stability only in that functional, from which the others start. The d⁰ molecules of Cr, Ru and Os were tested too, unless a doubt says otherwise, but are taken as open shells only where all four functionals prefer that by 8 kJ/mol or more, since exact exchange favours it. Other singlet molecules are restricted and untested. r²SCAN has no exact exchange, and usually puts barriers too low. Spin–orbit coupling is left out, but for the levels of free O, OH and halogen atoms, which are from separate first-order PBE0 runs in our DFT code.", "CCSD(T)": "On restricted Hartree–Fock orbitals with a frozen core, in def2-TZVPP, plus MP2's change on going to def2-QZVPP. It isn't extrapolated to a complete basis. Transition metals' outer s and p shells, and the d shells of Ga to Br and In to I, are correlated in these valence bases with no counterpoise correction, which overbinds their saddles and complexes (by up to 26 kJ/mol, or 39%, in a few tests in MP2).", "thermal_terms": "Ideal gases at 1 bar, of rigid rotors with unscaled harmonic vibrations, each in one conformer. The entropy of modes under about 100 cm⁻¹ is damped by Grimme's formula. All the methods share these terms.", "rates": "Transition-state theory from the free reactants over each saddle, with Eckart's tunnelling. That is in series with their meeting, as hard spheres 5 Å across, and with the products' parting, by detailed balance with such a meeting (or for a single product, with its falling apart at kT/h). They're forward rates, in the limit of high pressure, with any complex in a steady state. An error of 10 kJ/mol changes one eightfold at 300 °C. The shared entropies' error can be tenfold too, and isn't in the spread."}, "known_errors": ["Against measurements on small molecules, ωB97M-V missed three of our five marks. Its reaction enthalpies are off by 7 kJ/mol on average (8%) in 27 cases with no transition metal, which passed, and by 20 (24%) in 14 with one, which missed. Its 16 rates of abstraction are off threefold on average, which passed. Its 12 other rates are off twentyfold, and their changes between like cases by 106%, which missed. The worst are its only two of transition metals: Ti(NMe2)4 with NH3 is ten million times too slow, for no known reason, and Fe(CO)4 with H2, which changes spin, 20,000 times too fast. Its 20 activation energies are off by 7 kJ/mol (42%), which missed. In that order CCSD(T), which lacks that Ti case, is off by 6%, 16%, elevenfold, eightfold and 21%. Four more cases have no calculated rate. Nearly all the rates are of silanes and germanes, and none is of Mo, W, Ru, Rh or Ir, nor of an exchange between centres, a silylation, an addition to an oxo or a transfer of O.", "In 47 random cases with a rate, most of them small, a separate search from other random starts gave one over ten times higher in 1 (2%), by 300,000 times, and over ten times lower in 2.", "DFT refines only the potential's lowest saddle for a stage, unless that fails. "], "molecules": {"WF6": {"spin": "singlet", "reacting_bonds": ["W–F 1.84 Å, order 1.09"], "charges_e": ["W +0.99"], "dipole_D": 0.0, "symmetry_number": 24}, "SiH3": {"spin": "doublet", "dipole_D": 0.01, "symmetry_number": 3}, "WF5": {"spin": "doublet", "charges_e": ["W +0.94"], "dipole_D": 0.72, "symmetry_number": 2}, "SiH3F": {"spin": "singlet", "reacting_bonds": ["Si–F 1.61 Å, order 1.06"], "charges_e": ["Si +0.43"], "dipole_D": 1.32, "symmetry_number": 3}}, "reaction_enthalpy_at_298_K_kJ_mol": {"ωB97M-V": -141.2, "PW6B95-D3(BJ)": -128.6, "PBE0-D3(BJ)": -114.4, "r²SCAN-D4": -75.7, "CCSD(T)": -131.7, "range": "65.5 kJ/mol, 55% of their mean size", "signs": "agree"}, "of_which_zero_point_kJ_mol": 5.7, "reaction_entropy_at_298_K_J_mol_K": 43.7, "ωB97M-V_reaction_free_energy_at_1_bar_kJ_mol": {"100 °C": -157.1, "200 °C": -160.7, "300 °C": -164.1, "400 °C": -167.4}, "paths": [{"whole_spin": "doublet", "tries": 264, "path": "The lowest found. A lower one may exist.", "stages": [{"saddle_between": "the reactants' complex and the products' complex, by descents in DFT", "imaginary_mode_cm-1": "185i", "enthalpy_over_the_free_reactants_at_298_K_kJ_mol": {"ωB97M-V": 27.8, "PW6B95-D3(BJ)": 14.8, "PBE0-D3(BJ)": 20.1, "r²SCAN-D4": 19.8, "CCSD(T)": 35.0, "range": "20.2 kJ/mol, 86% of their mean size", "signs": "agree"}, "of_which_zero_point_kJ_mol": 3.0, "entropy_at_298_K_J_mol_K": -123.6, "parting": ["W–F 1.85 Å, order 1.03"], "forming": ["Si–F 2.97 Å, order 0.00"], "other_bonds_between_the_two": ["W–Si 3.41 Å, order 0.19"], "charge_on_the_first_reactants_atoms_e": -0.06, "spin_on_them": 0.25, "structure_Å": "W 0.00 0.00 0.00; F 1.69 -0.57 0.50; F 0.49 1.66 0.62; F -0.84 -0.25 1.63; F -1.57 0.76 -0.58; F 0.74 0.46 -1.62; F -0.57 -1.56 -0.82; Si 0.36 -2.98 1.62; H -1.01 -3.54 1.78; H 1.22 -3.82 0.75; H 0.99 -2.67 2.93"}], "lowest_complexes_found": [{"what": "the products' complex", "enthalpy_over_the_free_reactants_at_298_K_kJ_mol": {"ωB97M-V": -199.4, "PW6B95-D3(BJ)": -182.8, "PBE0-D3(BJ)": -162.8, "r²SCAN-D4": -131.1, "range": "68.3 kJ/mol, 40% of their mean size", "signs": "agree"}, "entropy_at_298_K_J_mol_K": -111.1, "parting": ["W–F 2.23 Å, order 0.24"], "forming": ["Si–F 1.67 Å, order 0.80"], "charge_on_the_first_reactants_atoms_e": -0.29, "spin_on_them": 1.0}, {"what": "the reactants' complex", "enthalpy_over_the_free_reactants_at_298_K_kJ_mol": {"ωB97M-V": 0.5, "PW6B95-D3(BJ)": -2.6, "PBE0-D3(BJ)": -1.3, "r²SCAN-D4": -0.6, "range": "3.1 kJ/mol, of values near zero", "signs": "too near zero to tell"}, "entropy_at_298_K_J_mol_K": -72.2, "parting": ["W–F 1.84 Å, order 1.07"], "forming": ["Si–F 3.31 Å, order 0.00"], "charge_on_the_first_reactants_atoms_e": 0.02, "spin_on_them": 0.01}]}], "rates": {"°C": [100, 200, 300, 400], "log10_rate_constant_cm3_per_molecule_and_s": {"ωB97M-V": [-16.8, -15.9, -15.3, -14.8], "PW6B95-D3(BJ)": [-15.0, -14.5, -14.1, -13.8], "PBE0-D3(BJ)": [-15.8, -15.1, -14.6, -14.3], "r²SCAN-D4": [-15.7, -15.1, -14.6, -14.2], "CCSD(T)": [-17.9, -16.7, -16.0, -15.4], "range": [2.9, 2.2, 1.9, 1.6]}, "ωB97M-V_log10_chance_per_collision": [-7.5, -6.6, -6.0, -5.6], "ωB97M-V_limited_at_300_°C_by": "a saddle", "ωB97M-V_tunnelling_factor_at_the_highest_saddle": [1.0, 1.0, 1.0, 1.0]}, "doubts": ["An open 5d shell has strong spin–orbit coupling, which is left out, and can move these energies by tens of kJ/mol."], "run_times": ["search over shapes, conformers and spins, with the learned potential OrbMol-v2, 4 runs (4 to 7 atoms): 12 to 21 s each on 4 vCPUs (AMD EPYC, Intel Xeon).", "ωB97X-D3(BJ) relaxations and vibrations, and single points in four functionals, in PySCF (7 atoms): 278 s on 8 vCPUs (AMD EPYC).", "ωB97X-D3(BJ) relaxations and vibrations, and single points in four functionals, in PySCF, 2 runs (4 to 5 atoms): 22 to 30 s each on 4 vCPUs (AMD EPYC).", "ωB97X-D3(BJ) relaxations and vibrations, and single points in four functionals, in PySCF (6 atoms): 508 s on 16 vCPUs (AMD EPYC).", "search for a reaction's path, with the learned potential OrbMol-v2, 2 runs (11 atoms): 166 to 450 s each on 16 vCPUs (AMD EPYC, Intel Xeon).", "ωB97X-D3(BJ) saddle search and vibrations, and single points in four functionals, in PySCF (11 atoms): 2,879 s on 8 vCPUs (AMD EPYC).", "ωB97X-D3(BJ) relaxation of a complex, its vibrations, and single points in four functionals, in PySCF, 2 runs (11 atoms): 1,339 to 1,510 s each on 8 vCPUs (AMD EPYC).", "CCSD(T) in a triple-zeta basis, and MP2 in that and a quadruple-zeta one, in PySCF (11 atoms): 8,891 s on 32 vCPUs (AMD EPYC).", "CCSD(T) in a triple-zeta basis, and MP2 in that and a quadruple-zeta one, in PySCF, 2 runs (6 to 7 atoms): 630 to 1,943 s each on 16 vCPUs (AMD EPYC, Intel Xeon).", "CCSD(T) in a triple-zeta basis, and MP2 in that and a quadruple-zeta one, in PySCF, 2 runs (4 to 5 atoms): 16 to 18 s each on 4 vCPUs (AMD EPYC)."]}